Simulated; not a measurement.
{"material": "Pm-3m Sc₃InN(100) on Ibam Ba₂ZnBi₂(010)", "family": "metals on semiconductors and insulators", "design": {"substrate": "Ba2ZnBi2", "film": "Sc3InN", "fit": 1}, "method": "One abrupt interface between two stoichiometric slabs in vacuum, at 0 K, with the film strained to the substrate. Indices are on the axes of each space group's standard setting. Each crystal was relaxed beforehand in r²SCAN+rVV10 in VASP. The learned potential PET-MAD ranked its faces and endings, and with D3 chose the arrangement, and but for magnetic metals and some other magnets set the film's thinning and inner displacements and each slab's far face, which DFT holds as they are. r²SCAN+rVV10 in our DFT code (PAW, 480 eV, dipole correction) relaxed up to 6 Å on each side of the interface, and the same atoms of each slab alone, for up to three pairs of endings. The values are those of the pair with the highest work of separation less the cost of its two cuts, which is the potential's less what the bare slabs gain in DFT. Band edges are those of the unstrained bulk crystals in HSE06, plus any spin–orbit shift from r²SCAN in VASP, lined up by the atoms' potentials in each slab's middle, and followed to the interface along any field there.", "check_against_measurements": {"summary": "The barriers were compared with published measurements on 249 pairs, whatever face was measured and with a pair's two barriers related by its measured gap, and were 0.45 eV off for electrons and 0.53 for holes (root mean square), with the largest misses on wide gaps. Their differences between two substrates under one metal beat predicting none, though for electrons only narrowly without the gaps of over 5 eV, but those between two metals on one substrate didn't: they were 0.44 eV off against 0.38, though 70% of those measured at 0.2 eV or more had the right sign. The works were compared with those of 62 pairs, mostly from liquid drops on ceramics or glass and then raised by 28% (the median by which the solid metals' calculated surface energies exceed their liquids' measured surface tensions), and were 0.76 J/m² too high on average, most of all on nitrides, SiC and diamond, and their differences were worse than predicting none (1.04 against 0.54 J/m²). The dipole is unchecked. Where two metals' barriers were calculated to differ by 0.65 eV or more, the measured difference was typically a third of that, so a ranking of metals is the calculation's, and may not hold in real contacts. The 25 electron barriers that were calculated at 0.6 eV or less, with 1.5 eV or more for holes, were 0.5 eV too low on average. About a fifth of the library was added after this comparison: most of its magnets, ordered alloys and semimetals, every crystal of over 24 atoms, and those with Pr, Nd or a noble gas. Eleven electron barriers with those metals, seven of them Cr's, were then 0.77 eV off, or 0.43 without Cr on BN, which was 2.2 eV too low. Three more were stopped unfinished.", "properties": {"electron barrier": {"bar": "missed, with an error in a change of substrate of 0.63 eV, against a bar of 0.40 and 1.31 for predicting no change", "least_change_taken_as_resolved": "0.65 eV"}, "hole barrier": {"bar": "missed, with an error in a change of substrate of 0.80 eV, against a bar of 0.40 and 1.71 for predicting no change", "least_change_taken_as_resolved": "0.8 eV"}}, "failed": {"a barrier's change between two metals on one substrate": "an error of 0.44 eV, against a bar of 0.40 and 0.38 for predicting no change", "work of separation": "an error in a change of 1.04 J/m², against a bar of 0.45 and 0.54 for predicting no change"}}, "known_limit": "Against measurements of liquid metals on crystals with a gap, this method's works of separation did worse than predicting no change. They are those of ideal, clean faces, and can be many times the measured ones, above all on diamond, SiC and nitrides. Our DFT code often warns that a k-mesh, which is shifted off Γ, lacks the crystal's symmetry. For 107 bulk crystals with that warning, the HSE06 gaps were within 0.1 eV of VASP's. Its effect on the slabs is untested.", "warnings": ["Spin–orbit coupling may close or invert Ba₂ZnBi₂'s gap, which these edges don't allow for, so they may be out by a few tenths of an eV.", "Nothing tests how far the two crystals would react in time, or whether this interface could be grown. Other faces, endings or oxygen contents can give very different values."], "caution": "Some of these results are doubtful; see the notes after them.", "substrate": {"formula": "Ba2ZnBi2", "space_group": "Ibam", "lattice_lengths_A": [7.304, 14.387, 7.094], "face": "(010)", "cells_in_the_ending": 1, "outer_planes_before_relaxing": "Ba₂, Bi₂ at 0.3 Å, Zn₂ at 1.9 Å", "on_the_relaxed_bare_face": "each element's outermost atom lies at a depth of 0.0 Å for Ba, 0.3 Å for Bi and 1.9 Å for Zn", "hse06_gap_eV": 0.03, "r2scan_rvv10_gap_without_spin_orbit_coupling_eV": 0.37, "spin_orbit_coupling_included": true, "bare_ionisation_energy_eV": 2.57, "bare_electron_affinity_eV": 2.54}, "film": {"formula": "Sc3InN", "space_group": "Pm-3m", "lattice_lengths_A": [4.453, 4.453, 4.453], "face": "(100)", "cells_in_the_ending": 1, "outer_planes_before_relaxing": "Sc₂N, ScIn at 2.2 Å", "on_the_relaxed_bare_face": "each element's outermost atom lies at a depth of 0.0 Å for Sc, 0.1 Å for N and 2.2 Å for In", "note": "The lattice lengths are the unstrained crystal's, and the bare levels the strained film's.", "bare_work_function_eV": 3.41}, "fit": "5 cells of Sc₃InN(100) on 2 of Ba₂ZnBi₂(010), with [02-1] along [101], in 103.6 Å² and 155 atoms; the film is strained by +3.7% and +0.8% in the plane and −1.3% along its normal", "values": {"electron_barrier_eV": 0.12, "hole_barrier_eV": -0.08, "work_of_separation_J_per_m2": 0.94, "shortest_distance_across_A": 2.99, "interface_dipole_eV": 0.76}, "standard_errors": {"electron_barrier_eV": 0.2, "hole_barrier_eV": 0.2, "interface_dipole_eV": 0.2}, "definitions": {"electron_barrier_eV": "The substrate's conduction edge less the Fermi level.", "hole_barrier_eV": "The Fermi level less the substrate's valence edge.", "work_of_separation_J_per_m2": "The energy to part the interface into two relaxed slabs, with the film still strained.", "shortest_distance_across_A": "The shortest distance between an atom of the substrate and one of the film.", "interface_dipole_eV": "How far joining raises the film's levels against the substrate's, from where a common vacuum level puts them.", "standard_errors": "Rough allowances for tied endings, a field in a slab, charge in r²SCAN's bands or a semimetal's gap on the k-mesh. They aren't statistical, and leave out the method's own error."}, "search": ["the learned potential PET-MAD, with D3's dispersion, relaxed 32 placings of 2 pairs of endings, and has a work of separation of 1.04 J/m² for this one", "Ba₂ZnBi₂ ends, before relaxing and in one cell of its face, in Ba₂, Bi₂ at 0.3 Å, Zn₂ at 1.9 Å", "Sc₃InN ends, before relaxing and in one cell of its face, in Sc₂N, ScIn at 2.2 Å"], "other_endings": ["in the same DFT with Sc₃InN ending in ScIn, Sc₂N at 2.2 Å, which ranks 0.15 J/m² behind: electron barrier 0.12 eV, hole barrier −0.09 eV, dipole +0.92 eV and work of separation 0.79 J/m², with a bare work function of 3.57 eV for Sc₃InN and In–Bi nearest across (its joined cell's furthest atom, of Bi, moved 0.52 Å; less sure, for a negative barrier)"], "bonding": "shortest distance across 2.99 Å (Sc–Bi, the film's atom first); contacts within 1.17 times their covalent radii and 0.7 Å of both atoms' shortest: Sc–Bi 11.6 per nm² at 2.99–3.58 Å, N–Ba 1.9 per nm² at 3.14–3.15 Å, Sc–Ba 9.6 per nm² at 3.64–4.08 Å", "structure": {"cell_A": [[7.094, 7.304, 0.0], [-7.094, 7.304, 0.0], [0.0, 0.0, 53.76]], "symbols": "Ba Ba Bi Bi Zn Zn Bi Bi Ba Ba Ba Ba Bi Bi Zn Zn Bi Bi Ba Ba Ba Ba Bi Bi Zn Zn Bi Bi Ba Ba Ba Ba Bi Bi Zn Zn Bi Bi Ba Ba Ba Ba Bi Bi Zn Zn Bi Bi Ba Ba Ba Ba Bi Bi Zn Zn Bi Bi Ba Ba Ba Ba Bi Bi Zn Zn Bi Bi Ba Ba Ba Ba Bi Bi Zn Zn Bi Bi Ba Ba Sc In Sc Sc N Sc In Sc Sc N Sc In Sc Sc N Sc In Sc Sc N Sc In Sc Sc N Sc In Sc Sc N Sc In Sc Sc N Sc In Sc Sc N Sc In Sc Sc N Sc In Sc Sc N Sc In Sc Sc N Sc In Sc Sc N Sc In Sc Sc N Sc In Sc Sc N Sc In Sc Sc N", "substrate_atoms": 80, "positions_from_the_learned_potential_A": [[3.54, 5.75, 7.22], [0.0, 8.87, 7.22], [-0.0, 5.17, 7.47], [-3.54, 9.45, 7.47], [-1.77, 10.96, 9.13], [1.77, 3.66, 9.13], [0.0, 9.43, 10.73], [3.55, 5.18, 10.73], [-3.55, 8.82, 11.08], [0.0, 5.79, 11.08], [-0.0, 9.44, 14.38], [3.55, 5.16, 14.38], [-3.55, 8.83, 14.7], [0.0, 5.78, 14.7], [-5.32, 7.3, 16.33], [-1.77, 7.3, 16.33], [3.55, 5.78, 17.95], [-0.0, 8.83, 17.95], [0.0, 5.16, 18.27], [-3.55, 9.44, 18.27], [3.55, 5.79, 21.57], [-0.0, 8.82, 21.57], [0.0, 5.18, 21.9], [-3.55, 9.43, 21.9], [-1.77, 10.96, 23.52], [1.77, 3.65, 23.52], [-0.0, 9.43, 25.14], [3.55, 5.18, 25.14], [-3.55, 8.82, 25.47], [0.0, 5.79, 25.47], [-0.0, 9.4, 28.77], [3.55, 5.27, 28.7], [-3.55, 8.91, 29.13], [-0.01, 5.68, 29.13], [-5.22, 7.42, 30.86], [-1.79, 7.29, 30.81], [2.83, 5.93, 33.4], [-0.1, 8.72, 32.56], [-0.25, 4.64, 32.47], [-3.31, 9.94, 32.48], [-3.55, 5.75, 7.22], [0.0, 1.57, 7.22], [-0.0, 12.48, 7.47], [3.55, 9.45, 7.47], [-1.77, 3.66, 9.13], [1.77, 10.96, 9.13], [0.0, 2.12, 10.73], [-3.55, 5.18, 10.73], [3.55, 8.82, 11.08], [0.0, 13.09, 11.08], [-0.0, 2.14, 14.38], [-3.55, 5.16, 14.38], [3.55, 8.83, 14.7], [0.0, 13.08, 14.7], [1.77, 7.3, 16.33], [5.32, 7.3, 16.33], [-3.55, 5.78, 17.95], [-0.0, 1.53, 17.95], [0.0, 12.47, 18.27], [3.55, 9.44, 18.27], [-3.55, 5.79, 21.57], [-0.0, 1.51, 21.57], [0.0, 12.48, 21.9], [3.55, 9.43, 21.9], [-1.77, 3.65, 23.52], [1.77, 10.96, 23.52], [-0.0, 2.12, 25.14], [-3.55, 5.18, 25.14], [3.55, 8.82, 25.47], [0.0, 13.09, 25.47], [-0.01, 2.02, 28.7], [-3.56, 5.18, 28.76], [3.5, 8.85, 29.1], [0.05, 13.06, 29.09], [1.66, 7.16, 30.85], [5.32, 7.28, 30.89], [-3.47, 5.82, 32.55], [0.7, 1.33, 33.4], [0.08, 12.43, 32.46], [3.46, 9.42, 32.47], [-0.36, 4.36, 46.54], [-1.79, 7.28, 46.44], [0.35, 6.55, 44.41], [-2.49, 5.09, 44.41], [-0.37, 4.36, 44.41], [-0.36, 4.36, 42.22], [-1.78, 7.28, 42.19], [0.35, 6.55, 40.04], [-2.49, 5.1, 40.04], [-0.37, 4.36, 40.04], [-0.36, 4.43, 37.79], [-1.78, 7.29, 37.75], [0.38, 6.66, 35.46], [-2.54, 5.08, 35.45], [-0.39, 4.45, 35.58], [-3.2, 10.2, 46.54], [2.47, 5.82, 46.44], [4.6, 5.09, 44.41], [1.76, 3.63, 44.41], [-3.2, 10.2, 44.41], [-3.2, 10.21, 42.22], [2.47, 5.82, 42.19], [4.6, 5.09, 40.04], [1.76, 3.63, 40.04], [-3.2, 10.21, 40.04], [-3.21, 10.15, 37.79], [2.46, 5.79, 37.81], [4.67, 5.08, 35.63], [1.76, 3.63, 35.5], [-3.18, 10.11, 35.58], [5.31, 7.28, 46.54], [3.89, 10.2, 46.44], [-1.07, 2.17, 44.41], [3.18, 8.01, 44.41], [5.31, 7.28, 44.41], [5.31, 7.28, 42.22], [3.89, 10.21, 42.19], [-1.07, 2.17, 40.04], [3.18, 8.02, 40.04], [5.31, 7.29, 40.04], [5.31, 7.28, 37.9], [3.91, 10.23, 37.87], [-1.14, 2.18, 35.64], [3.22, 8.0, 35.73], [5.31, 7.28, 35.82], [-4.62, 5.82, 46.54], [1.05, 1.44, 46.44], [-3.91, 8.01, 44.41], [0.35, 13.86, 44.41], [-4.62, 5.82, 44.41], [-4.62, 5.82, 42.22], [1.06, 1.44, 42.19], [-3.91, 8.01, 40.04], [0.34, 13.86, 40.04], [-4.62, 5.82, 40.04], [-4.57, 5.85, 37.87], [1.06, 1.47, 37.81], [-3.96, 7.89, 35.46], [0.31, 13.86, 35.73], [-4.73, 5.79, 35.78], [1.05, 8.74, 46.54], [-0.37, 11.67, 46.44], [1.76, 10.93, 44.41], [-1.07, 9.47, 44.41], [1.05, 8.74, 44.41], [1.06, 8.75, 42.22], [-0.36, 11.67, 42.19], [1.76, 10.94, 40.04], [-1.07, 9.48, 40.04], [1.05, 8.75, 40.04], [1.01, 8.72, 37.88], [-0.38, 11.64, 37.87], [1.76, 10.93, 35.75], [-1.03, 9.49, 35.46], [1.16, 8.77, 35.78]], "relaxed_positions_A": [[3.54, 5.75, 7.22], [0.0, 8.87, 7.22], [-0.0, 5.17, 7.47], [-3.54, 9.45, 7.47], [-1.77, 10.96, 9.13], [1.77, 3.66, 9.13], [0.0, 9.43, 10.73], [3.55, 5.18, 10.73], [-3.55, 8.82, 11.08], [0.0, 5.79, 11.08], [0.0, 9.44, 14.38], [3.55, 5.16, 14.38], [-3.55, 8.83, 14.7], [0.0, 5.78, 14.7], [-5.32, 7.3, 16.33], [-1.77, 7.3, 16.33], [3.55, 5.78, 17.95], [0.0, 8.83, 17.95], [0.0, 5.16, 18.27], [-3.55, 9.44, 18.27], [3.55, 5.79, 21.57], [0.0, 8.82, 21.57], [0.0, 5.18, 21.9], [-3.55, 9.43, 21.9], [-1.77, 10.96, 23.52], [1.77, 3.65, 23.52], [0.0, 9.43, 25.14], [3.55, 5.18, 25.14], [-3.55, 8.82, 25.47], [0.0, 5.79, 25.47], [0.01, 9.38, 28.77], [3.55, 5.28, 28.67], [-3.53, 8.92, 29.12], [-0.02, 5.67, 29.12], [-5.24, 7.44, 30.84], [-1.78, 7.29, 30.83], [2.8, 5.92, 33.47], [-0.06, 8.68, 32.58], [-0.27, 4.66, 32.5], [-3.29, 9.92, 32.51], [-3.55, 5.75, 7.22], [0.0, 1.57, 7.22], [-0.0, 12.48, 7.47], [3.55, 9.45, 7.47], [-1.77, 3.66, 9.13], [1.77, 10.96, 9.13], [0.0, 2.12, 10.73], [-3.55, 5.18, 10.73], [3.55, 8.82, 11.08], [0.0, 13.09, 11.08], [0.0, 2.14, 14.38], [-3.55, 5.16, 14.38], [3.55, 8.83, 14.7], [0.0, 13.08, 14.7], [1.77, 7.3, 16.33], [5.32, 7.3, 16.33], [-3.55, 5.78, 17.95], [0.0, 1.53, 17.95], [0.0, 12.47, 18.27], [3.55, 9.44, 18.27], [-3.55, 5.79, 21.57], [0.0, 1.51, 21.57], [0.0, 12.48, 21.9], [3.55, 9.43, 21.9], [-1.77, 3.65, 23.52], [1.77, 10.96, 23.52], [0.0, 2.12, 25.14], [-3.55, 5.18, 25.14], [3.55, 8.82, 25.47], [0.0, 13.09, 25.47], [-0.01, 2.01, 28.67], [-3.56, 5.2, 28.77], [3.5, 8.88, 28.99], [0.05, 13.01, 28.99], [1.69, 7.14, 30.85], [5.32, 7.29, 30.76], [-3.5, 5.9, 32.57], [0.72, 1.35, 33.46], [0.01, 12.5, 32.4], [3.54, 9.37, 32.4], [-0.37, 4.36, 46.6], [-1.79, 7.28, 46.5], [0.35, 6.55, 44.46], [-2.49, 5.09, 44.46], [-0.37, 4.36, 44.46], [-0.36, 4.36, 42.28], [-1.78, 7.28, 42.24], [0.34, 6.55, 40.09], [-2.49, 5.1, 40.09], [-0.37, 4.36, 40.09], [-0.36, 4.4, 37.83], [-1.78, 7.29, 37.82], [0.38, 6.67, 35.5], [-2.54, 5.08, 35.56], [-0.4, 4.44, 35.64], [-3.2, 10.2, 46.6], [2.47, 5.82, 46.5], [4.6, 5.09, 44.46], [1.76, 3.63, 44.46], [-3.2, 10.2, 44.46], [-3.2, 10.21, 42.28], [2.47, 5.82, 42.24], [4.6, 5.09, 40.09], [1.76, 3.63, 40.09], [-3.2, 10.21, 40.09], [-3.21, 10.17, 37.83], [2.47, 5.8, 37.87], [4.65, 5.1, 35.68], [1.76, 3.63, 35.55], [-3.17, 10.13, 35.64], [5.31, 7.28, 46.6], [3.89, 10.2, 46.5], [-1.07, 2.17, 44.46], [3.18, 8.01, 44.46], [5.31, 7.28, 44.46], [5.31, 7.28, 42.28], [3.89, 10.21, 42.24], [-1.07, 2.17, 40.09], [3.18, 8.02, 40.09], [5.31, 7.29, 40.09], [5.31, 7.29, 37.94], [3.9, 10.23, 37.91], [-1.12, 2.17, 35.68], [3.2, 8.0, 35.75], [5.31, 7.29, 35.85], [-4.62, 5.82, 46.6], [1.05, 1.44, 46.5], [-3.91, 8.01, 44.46], [0.34, 13.86, 44.46], [-4.62, 5.82, 44.46], [-4.62, 5.82, 42.28], [1.05, 1.44, 42.24], [-3.91, 8.01, 40.09], [0.34, 13.86, 40.09], [-4.62, 5.82, 40.09], [-4.6, 5.83, 37.91], [1.06, 1.47, 37.87], [-3.95, 7.9, 35.5], [0.32, 13.87, 35.75], [-4.68, 5.79, 35.82], [1.05, 8.74, 46.6], [-0.37, 11.67, 46.5], [1.76, 10.93, 44.46], [-1.07, 9.47, 44.46], [1.05, 8.74, 44.46], [1.05, 8.75, 42.28], [-0.36, 11.67, 42.24], [1.76, 10.94, 40.09], [-1.08, 9.48, 40.09], [1.05, 8.75, 40.09], [1.03, 8.74, 37.91], [-0.37, 11.64, 37.91], [1.76, 10.94, 35.72], [-1.03, 9.5, 35.56], [1.11, 8.78, 35.82]], "largest_force_eV_per_A": 0.027}, "notes_on_the_results": {"warnings": ["The Fermi level has reached r²SCAN's own conduction band, whose carriers hold it back, so the barriers are less sure. The edges are read just behind the relaxed atoms.", "A negative barrier's size isn't reliable, since the edges were corrected after the charge had settled, and the k-mesh misses the band's extremum. It means that there is little or no barrier, and that the other is about the gap.", "The joined cell has rearranged, moving an atom of Bi in Ba₂ZnBi₂ by 1.4 Å, and another search could end elsewhere.", "The crystals have begun to react or mix, and the values include that. These atoms have lost at least half of their shortest bonds to their own crystal, and are bonded to the other: 2 Bi of Ba₂ZnBi₂ (from Zn to Sc)."]}, "run_times": ["structure search with the learned potential PET-MAD and D3 (155 atoms): 354 s on 16 vCPUs (AMD EPYC).", "r²SCAN+rVV10 potentials and edges of a bulk crystal in our DFT code (10 atoms): 13 s on 16 vCPUs (AMD EPYC).", "HSE06 band edges of a bulk crystal in our DFT code (10 atoms): 21 s on 16 vCPUs (AMD EPYC).", "r²SCAN+rVV10 relaxation of a slab in our DFT code, 5 runs (75 to 155 atoms): 31 to 553 s each on 16 vCPUs (AMD EPYC, Intel Xeon).", "r²SCAN+rVV10 single point of a slab in our DFT code, 2 runs (155 atoms): 246 to 345 s each on 60 vCPUs (AMD EPYC, Intel Xeon).", "r²SCAN+rVV10 single point of a slab in our DFT code, 3 runs (75 to 80 atoms): 76 to 352 s each on 16 vCPUs (AMD EPYC, Intel Xeon)."]}